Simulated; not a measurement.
{"material": "Pnma TiSi(110) on C2/c Al₂Ge₂O₇(100)", "family": "metals on semiconductors and insulators", "design": {"substrate": "Al2Ge2O7", "film": "TiSi", "fit": 1}, "method": "One abrupt interface between two stoichiometric slabs in vacuum, at 0 K, with the film strained to the substrate. Indices are on the axes of each space group's standard setting. Each crystal was relaxed beforehand in r²SCAN+rVV10 in VASP. The learned potential PET-MAD ranked its faces and endings, and with D3 chose the arrangement, and but for magnetic metals and some other magnets set the film's thinning and inner displacements and each slab's far face, which DFT holds as they are. r²SCAN+rVV10 in our DFT code (PAW, 480 eV, dipole correction) relaxed up to 6 Å on each side of the interface, and the same atoms of each slab alone, for up to three pairs of endings. The values are those of the pair with the highest work of separation less the cost of its two cuts, which is the potential's less what the bare slabs gain in DFT. Band edges are those of the unstrained bulk crystals in HSE06, plus any spin–orbit shift from r²SCAN in VASP, lined up by the atoms' potentials in each slab's middle, and followed to the interface along any field there.", "check_against_measurements": {"summary": "The barriers were compared with published measurements on 249 pairs, whatever face was measured and with a pair's two barriers related by its measured gap, and were 0.45 eV off for electrons and 0.53 for holes (root mean square), with the largest misses on wide gaps. Their differences between two substrates under one metal beat predicting none, though for electrons only narrowly without the gaps of over 5 eV, but those between two metals on one substrate didn't: they were 0.44 eV off against 0.38, though 70% of those measured at 0.2 eV or more had the right sign. The works were compared with those of 62 pairs, mostly from liquid drops on ceramics or glass and then raised by 28% (the median by which the solid metals' calculated surface energies exceed their liquids' measured surface tensions), and were 0.76 J/m² too high on average, most of all on nitrides, SiC and diamond, and their differences were worse than predicting none (1.04 against 0.54 J/m²). The dipole is unchecked. Where two metals' barriers were calculated to differ by 0.65 eV or more, the measured difference was typically a third of that, so a ranking of metals is the calculation's, and may not hold in real contacts. The 25 electron barriers that were calculated at 0.6 eV or less, with 1.5 eV or more for holes, were 0.5 eV too low on average. About a fifth of the library was added after this comparison: most of its magnets, ordered alloys and semimetals, every crystal of over 24 atoms, and those with Pr, Nd or a noble gas. Eleven electron barriers with those metals, seven of them Cr's, were then 0.77 eV off, or 0.43 without Cr on BN, which was 2.2 eV too low. Three more were stopped unfinished.", "properties": {"electron barrier": {"bar": "missed, with an error in a change of substrate of 0.63 eV, against a bar of 0.40 and 1.31 for predicting no change", "least_change_taken_as_resolved": "0.65 eV"}, "hole barrier": {"bar": "missed, with an error in a change of substrate of 0.80 eV, against a bar of 0.40 and 1.71 for predicting no change", "least_change_taken_as_resolved": "0.8 eV"}}, "failed": {"a barrier's change between two metals on one substrate": "an error of 0.44 eV, against a bar of 0.40 and 0.38 for predicting no change", "work of separation": "an error in a change of 1.04 J/m², against a bar of 0.45 and 0.54 for predicting no change"}}, "known_limit": "Against measurements of liquid metals on crystals with a gap, this method's works of separation did worse than predicting no change. They are those of ideal, clean faces, and can be many times the measured ones, above all on diamond, SiC and nitrides.", "warnings": ["Nothing tests how far the two crystals would react in time, or whether this interface could be grown. Other faces, endings or oxygen contents can give very different values."], "caution": "Some of these results are doubtful; see the notes after them.", "substrate": {"formula": "Al2Ge2O7", "space_group": "C2/c", "lattice_lengths_A": [7.105, 7.725, 9.703], "face": "(100)", "cells_in_the_ending": 1, "outer_planes_before_relaxing": "O₄, Ge₂ at 0.3 Å, Al₂ at 0.8 Å, O₂ at 1.3 Å (the cut goes through a plane of Ge₄O₄, and leaves it partly filled, with Ge₂)", "on_the_relaxed_bare_face": "each element's outermost atom lies at a depth of 0.0 Å for O, 0.8 Å for Ge and 0.9 Å for Al", "hse06_gap_eV": 5.66, "r2scan_rvv10_gap_without_spin_orbit_coupling_eV": 4.42, "spin_orbit_coupling_included": true, "bare_ionisation_energy_eV": 9.52, "bare_electron_affinity_eV": 3.86}, "film": {"formula": "TiSi", "space_group": "Pnma", "lattice_lengths_A": [6.5, 3.627, 4.988], "face": "(110)", "cells_in_the_ending": 1, "outer_planes_before_relaxing": "Ti, Si₂ at 0.6 Å, Ti at 1.1 Å, Ti at 1.6 Å", "on_the_relaxed_bare_face": "each element's outermost atom lies at a depth of 0.0 Å for Ti and 0.1 Å for Si", "note": "The lattice lengths are the unstrained crystal's, and the bare levels the strained film's.", "bare_work_function_eV": 4.09}, "fit": "2 cells of TiSi(110) on 1 of Al₂Ge₂O₇(100), with [1-10] along [010], in 75.0 Å² and 196 atoms; the film is strained by +3.8% and −2.7% in the plane and +0.2% along its normal", "values": {"electron_barrier_eV": 1.39, "hole_barrier_eV": 4.27, "work_of_separation_J_per_m2": 1.52, "shortest_distance_across_A": 1.67, "interface_dipole_eV": -1.15}, "standard_errors": {"work_of_separation_J_per_m2": 0.01, "electron_barrier_eV": 0.1, "hole_barrier_eV": 0.1, "interface_dipole_eV": 0.04, "shortest_distance_across_A": 0.02}, "definitions": {"electron_barrier_eV": "The substrate's conduction edge less the Fermi level.", "hole_barrier_eV": "The Fermi level less the substrate's valence edge.", "work_of_separation_J_per_m2": "The energy to part the interface into two relaxed slabs, with the film still strained.", "shortest_distance_across_A": "The shortest distance between an atom of the substrate and one of the film.", "interface_dipole_eV": "How far joining raises the film's levels against the substrate's, from where a common vacuum level puts them.", "standard_errors": "Rough allowances for tied endings, a field in a slab, charge in r²SCAN's bands or a semimetal's gap on the k-mesh. They aren't statistical, and leave out the method's own error."}, "search": ["the learned potential PET-MAD, with D3's dispersion, relaxed 32 placings of 2 pairs of endings, and has a work of separation of 1.69 J/m² for this one", "Al₂Ge₂O₇ ends, before relaxing and in one cell of its face, in O₄, Ge₂ at 0.3 Å, Al₂ at 0.8 Å, O₂ at 1.3 Å (the cut goes through a plane of Ge₄O₄, and leaves it partly filled, with Ge₂)", "TiSi ends, before relaxing and in one cell of its face, in Ti, Si₂ at 0.6 Å, Ti at 1.1 Å, Ti at 1.6 Å"], "other_endings": ["in the same DFT with TiSi ending in Si, Ti at 0.4 Å, Ti at 0.9 Å, Si₂ at 1.4 Å (the cut goes through a plane of Si₂, and leaves it partly filled, with Si), which ranks 0.05 J/m² behind: electron barrier 1.59 eV, hole barrier 4.06 eV, dipole −1.07 eV and work of separation 1.51 J/m², with a bare work function of 4.38 eV for TiSi and Si–O nearest across (its joined cell's furthest atom, of O, moved 1.85 Å; less sure, for a rearranged joined cell and the start of a reaction or of mixing)", "another pair of endings ties with the first, in this ranking or in the potential's alone, so its values could have come first"], "bonding": "shortest distance across 1.67 Å (Si–O, the film's atom first); contacts within 1.17 times their covalent radii and 0.7 Å of both atoms' shortest: Si–O 4.0 per nm² at 1.67–1.73 Å, Ti–O 8.0 per nm² at 1.90–2.25 Å, Ti–Ge 2.7 per nm² at 2.35–2.73 Å", "structure": {"cell_A": [[7.725, 0.0, 0.0], [0.0, 9.703, 0.0], [0.0, 0.0, 48.0]], "symbols": "O O O O Ge Ge Al Al O O O O O O Al Al O O O O Ge Ge Ge Ge O O O O Al Al O O O O O O Al Al O O O O Ge Ge Ge Ge O O O O Al Al O O O O O O Al Al O O O O Ge Ge Ge Ge O O O O Al Al O O O O O O Al Al O O O O Ge Ge Ge Ge O O O O Al Al O O O O O O Al Al O O O O Ge Ge Ge Ge O O O O Al Al O O O O O O Al Al Ge Ge O O O O Ti Si Si Ti Ti Si Si Ti Ti Si Si Ti Ti Si Si Ti Ti Si Si Ti Ti Si Si Ti Ti Si Si Ti Ti Si Si Ti Ti Si Si Ti Ti Si Si Ti Ti Si Si Ti Ti Si Si Ti Ti Si Si Ti Ti Si Si Ti Ti Si Si Ti Ti Si Si Ti", "substrate_atoms": 132, "positions_from_the_learned_potential_A": [[2.18, 5.78, 7.46], [5.54, 0.93, 7.46], [3.32, 2.94, 7.38], [4.4, 7.79, 7.38], [2.69, 4.3, 8.19], [5.03, 9.15, 8.19], [3.43, 6.71, 8.27], [4.3, 1.86, 8.27], [3.52, 0.3, 8.86], [4.2, 5.15, 8.87], [1.55, 3.77, 9.42], [6.17, 8.63, 9.42], [4.47, 2.22, 10.05], [3.25, 7.07, 10.05], [4.44, 5.52, 10.62], [3.29, 0.67, 10.62], [5.97, 4.43, 10.84], [1.76, 9.28, 10.84], [7.19, 1.77, 10.8], [0.53, 6.63, 10.8], [5.76, 8.46, 11.11], [1.96, 3.61, 11.11], [5.79, 2.7, 11.13], [1.93, 7.55, 11.13], [4.44, 9.45, 11.55], [3.29, 4.6, 11.55], [5.6, 6.72, 11.38], [2.13, 1.86, 11.38], [7.13, 5.58, 11.62], [0.59, 0.73, 11.62], [7.12, 9.03, 12.09], [0.61, 4.17, 12.09], [5.17, 2.53, 12.75], [2.56, 7.38, 12.75], [0.63, 0.86, 13.43], [7.1, 5.71, 13.43], [0.59, 4.33, 13.91], [7.13, 9.18, 13.91], [2.11, 3.19, 14.15], [5.62, 8.04, 14.15], [3.34, 0.56, 14.15], [4.39, 5.41, 14.15], [1.94, 7.21, 14.38], [5.78, 2.36, 14.38], [1.92, 1.46, 14.48], [5.8, 6.31, 14.48], [0.53, 8.11, 14.7], [7.2, 3.26, 14.7], [1.76, 5.48, 14.71], [5.97, 0.63, 14.71], [3.27, 4.34, 14.95], [4.45, 9.19, 14.95], [3.23, 7.82, 15.42], [4.49, 2.96, 15.42], [1.28, 1.29, 16.09], [6.44, 6.14, 16.09], [4.49, 9.32, 16.76], [3.23, 4.47, 16.76], [4.45, 3.09, 17.24], [3.27, 7.94, 17.24], [5.97, 1.95, 17.48], [1.76, 6.8, 17.48], [7.2, 9.02, 17.48], [0.53, 4.17, 17.48], [5.8, 5.97, 17.71], [1.92, 1.12, 17.71], [5.78, 0.22, 17.81], [1.94, 5.07, 17.81], [4.39, 6.88, 18.03], [3.34, 2.02, 18.03], [5.62, 4.24, 18.04], [2.11, 9.09, 18.04], [7.13, 3.1, 18.27], [0.59, 7.95, 18.27], [7.1, 6.58, 18.75], [0.63, 1.73, 18.75], [5.15, 0.05, 19.42], [2.58, 4.9, 19.42], [0.63, 8.08, 20.09], [7.1, 3.23, 20.09], [0.59, 1.85, 20.57], [7.13, 6.7, 20.57], [2.11, 0.71, 20.81], [5.62, 5.56, 20.81], [3.34, 7.78, 20.81], [4.39, 2.93, 20.81], [1.94, 4.74, 21.04], [5.78, 9.59, 21.04], [1.92, 8.68, 21.14], [5.8, 3.83, 21.14], [0.53, 5.64, 21.36], [7.2, 0.78, 21.36], [1.76, 3.0, 21.37], [5.97, 7.86, 21.37], [3.27, 1.86, 21.6], [4.45, 6.72, 21.6], [3.25, 5.33, 22.08], [4.49, 0.49, 22.11], [1.34, 8.56, 22.78], [6.42, 3.58, 22.75], [4.52, 6.84, 23.45], [3.19, 1.97, 23.48], [4.46, 0.59, 23.91], [3.29, 5.43, 23.86], [5.99, 9.17, 24.15], [1.78, 4.31, 24.16], [7.22, 6.46, 24.08], [0.51, 1.57, 24.29], [5.81, 3.46, 24.37], [1.99, 8.35, 24.36], [5.86, 7.42, 24.44], [1.86, 2.58, 24.49], [4.41, 4.38, 24.7], [3.36, 9.28, 24.82], [5.56, 1.75, 24.82], [2.19, 6.62, 24.68], [7.04, 0.59, 25.12], [0.67, 5.54, 24.99], [7.18, 3.95, 25.36], [0.67, 8.82, 25.45], [5.49, 7.42, 26.17], [2.13, 2.52, 26.26], [0.59, 5.73, 26.75], [6.85, 0.34, 26.95], [0.47, 8.86, 27.17], [7.14, 4.53, 27.02], [3.03, 2.49, 27.73], [4.35, 6.59, 27.28], [7.3, 3.38, 28.39], [7.31, 7.97, 28.42], [1.78, 9.17, 28.26], [5.4, 4.9, 27.23], [1.69, 5.76, 40.62], [0.75, 3.34, 40.54], [4.16, 5.93, 40.31], [3.29, 3.41, 39.63], [6.37, 7.02, 39.25], [5.55, 4.54, 39.02], [1.13, 6.96, 38.56], [0.3, 4.61, 38.17], [3.36, 5.86, 37.74], [2.51, 3.54, 37.26], [5.85, 5.92, 37.04], [5.03, 3.43, 36.61], [0.33, 7.03, 36.14], [7.23, 4.51, 35.73], [2.84, 6.94, 35.46], [2.01, 4.59, 35.03], [5.08, 5.86, 34.58], [4.23, 3.52, 34.17], [7.59, 5.96, 33.89], [6.77, 3.43, 33.51], [2.06, 7.04, 33.0], [1.23, 4.54, 32.56], [4.56, 6.94, 32.31], [3.72, 4.58, 31.91], [6.79, 5.86, 31.5], [5.97, 3.47, 31.16], [1.51, 6.0, 30.63], [0.72, 3.45, 30.29], [3.84, 7.01, 29.87], [2.84, 4.56, 29.39], [6.36, 6.87, 29.28], [5.28, 4.63, 29.09], [1.69, 0.91, 40.62], [0.75, 8.19, 40.54], [4.16, 1.07, 40.31], [3.29, 8.26, 39.63], [6.37, 2.17, 39.25], [5.55, 9.39, 39.02], [1.13, 2.11, 38.56], [0.3, 9.46, 38.17], [3.36, 1.01, 37.74], [2.51, 8.39, 37.26], [5.85, 1.07, 37.04], [5.03, 8.28, 36.61], [0.33, 2.17, 36.14], [7.23, 9.36, 35.73], [2.84, 2.08, 35.46], [2.01, 9.44, 35.03], [5.08, 1.01, 34.58], [4.22, 8.38, 34.14], [7.58, 1.08, 33.87], [6.73, 8.29, 33.45], [2.06, 2.19, 33.02], [1.23, 9.38, 32.56], [4.59, 2.04, 32.37], [3.68, 9.45, 31.81], [6.89, 1.0, 31.38], [5.91, 8.41, 30.99], [1.65, 1.12, 30.68], [0.78, 8.4, 30.21], [3.87, 2.2, 29.96], [3.21, 9.42, 29.13], [6.33, 2.19, 29.19], [5.73, 9.49, 28.57]], "relaxed_positions_A": [[2.18, 5.78, 7.46], [5.54, 0.93, 7.46], [3.32, 2.94, 7.38], [4.4, 7.79, 7.38], [2.69, 4.3, 8.19], [5.03, 9.15, 8.19], [3.43, 6.71, 8.27], [4.3, 1.86, 8.27], [3.52, 0.3, 8.86], [4.2, 5.15, 8.87], [1.55, 3.77, 9.42], [6.17, 8.63, 9.42], [4.47, 2.22, 10.05], [3.25, 7.07, 10.05], [4.44, 5.52, 10.62], [3.29, 0.67, 10.62], [5.97, 4.43, 10.84], [1.76, 9.28, 10.84], [7.19, 1.77, 10.8], [0.53, 6.63, 10.8], [5.76, 8.46, 11.11], [1.96, 3.61, 11.11], [5.79, 2.7, 11.13], [1.93, 7.55, 11.13], [4.44, 9.45, 11.55], [3.29, 4.6, 11.55], [5.6, 6.72, 11.38], [2.13, 1.86, 11.38], [7.13, 5.58, 11.62], [0.59, 0.73, 11.62], [7.12, 9.03, 12.09], [0.61, 4.17, 12.09], [5.17, 2.53, 12.75], [2.56, 7.38, 12.75], [0.63, 0.86, 13.43], [7.1, 5.71, 13.43], [0.59, 4.33, 13.91], [7.13, 9.18, 13.91], [2.11, 3.19, 14.15], [5.62, 8.04, 14.15], [3.34, 0.56, 14.15], [4.39, 5.41, 14.15], [1.94, 7.21, 14.38], [5.78, 2.36, 14.38], [1.92, 1.46, 14.48], [5.8, 6.31, 14.48], [0.53, 8.11, 14.7], [7.2, 3.26, 14.7], [1.76, 5.48, 14.71], [5.97, 0.63, 14.71], [3.27, 4.34, 14.95], [4.45, 9.19, 14.95], [3.23, 7.82, 15.42], [4.49, 2.96, 15.42], [1.28, 1.29, 16.09], [6.44, 6.14, 16.09], [4.49, 9.32, 16.76], [3.23, 4.47, 16.76], [4.45, 3.09, 17.24], [3.27, 7.94, 17.24], [5.97, 1.95, 17.48], [1.76, 6.8, 17.48], [7.2, 9.02, 17.48], [0.53, 4.17, 17.48], [5.8, 5.97, 17.71], [1.92, 1.12, 17.71], [5.78, 0.22, 17.81], [1.94, 5.07, 17.81], [4.39, 6.88, 18.03], [3.34, 2.02, 18.03], [5.62, 4.24, 18.04], [2.11, 9.09, 18.04], [7.13, 3.1, 18.27], [0.59, 7.95, 18.27], [7.1, 6.58, 18.75], [0.63, 1.73, 18.75], [5.15, 0.05, 19.42], [2.58, 4.9, 19.42], [0.63, 8.08, 20.09], [7.1, 3.23, 20.09], [0.59, 1.85, 20.57], [7.13, 6.7, 20.57], [2.11, 0.71, 20.81], [5.62, 5.56, 20.81], [3.34, 7.78, 20.81], [4.39, 2.93, 20.81], [1.94, 4.74, 21.04], [5.78, 9.59, 21.04], [1.92, 8.68, 21.14], [5.8, 3.83, 21.14], [0.53, 5.64, 21.36], [7.2, 0.78, 21.36], [1.76, 3.0, 21.37], [5.97, 7.86, 21.37], [3.27, 1.86, 21.6], [4.45, 6.72, 21.6], [3.25, 5.33, 22.06], [4.49, 0.49, 22.09], [1.32, 8.56, 22.76], [6.44, 3.55, 22.73], [4.52, 6.83, 23.44], [3.18, 1.94, 23.45], [4.47, 0.58, 23.9], [3.29, 5.42, 23.86], [6.0, 9.16, 24.12], [1.77, 4.3, 24.13], [7.2, 6.44, 24.04], [0.51, 1.56, 24.29], [5.83, 3.44, 24.36], [1.98, 8.34, 24.35], [5.86, 7.42, 24.45], [1.87, 2.56, 24.48], [4.4, 4.35, 24.64], [3.37, 9.24, 24.77], [5.57, 1.74, 24.79], [2.16, 6.61, 24.62], [7.05, 0.57, 25.12], [0.66, 5.52, 24.96], [7.18, 3.94, 25.35], [0.67, 8.8, 25.45], [5.56, 7.44, 26.18], [2.28, 2.44, 26.19], [0.59, 5.73, 26.71], [6.84, 0.34, 26.93], [0.42, 8.82, 27.17], [7.12, 4.55, 27.01], [3.1, 2.49, 27.7], [4.31, 6.59, 27.22], [7.23, 3.39, 28.39], [7.26, 7.95, 28.42], [1.73, 9.13, 28.28], [5.39, 4.91, 27.17], [1.59, 5.84, 40.66], [0.66, 3.42, 40.58], [4.06, 6.0, 40.34], [3.19, 3.49, 39.67], [6.27, 7.1, 39.29], [5.45, 4.62, 39.05], [1.03, 7.04, 38.6], [0.2, 4.68, 38.21], [3.26, 5.94, 37.77], [2.41, 3.62, 37.3], [5.75, 6.0, 37.08], [4.93, 3.51, 36.64], [0.23, 7.1, 36.18], [7.13, 4.59, 35.76], [2.74, 7.01, 35.5], [1.91, 4.67, 35.06], [4.98, 5.94, 34.62], [4.14, 3.59, 34.19], [7.51, 6.02, 33.92], [6.68, 3.5, 33.52], [2.0, 7.1, 33.03], [1.16, 4.62, 32.58], [4.51, 7.01, 32.33], [3.65, 4.66, 31.9], [6.73, 5.91, 31.5], [5.92, 3.54, 31.15], [1.47, 6.07, 30.64], [0.67, 3.53, 30.31], [3.83, 7.07, 29.86], [2.8, 4.64, 29.4], [6.29, 6.89, 29.27], [5.25, 4.66, 29.05], [1.59, 0.98, 40.66], [0.66, 8.27, 40.58], [4.06, 1.15, 40.34], [3.19, 8.34, 39.67], [6.27, 2.25, 39.29], [5.45, 9.47, 39.05], [1.03, 2.19, 38.6], [0.2, 9.53, 38.21], [3.26, 1.09, 37.77], [2.41, 8.47, 37.3], [5.75, 1.15, 37.08], [4.93, 8.36, 36.64], [0.23, 2.25, 36.18], [7.13, 9.44, 35.76], [2.74, 2.16, 35.5], [1.91, 9.52, 35.06], [4.98, 1.09, 34.62], [4.13, 8.45, 34.16], [7.52, 1.15, 33.9], [6.66, 8.37, 33.47], [2.01, 2.25, 33.01], [1.17, 9.43, 32.55], [4.53, 2.12, 32.37], [3.65, 9.51, 31.81], [6.83, 1.07, 31.42], [5.9, 8.45, 31.01], [1.59, 1.17, 30.68], [0.76, 8.46, 30.15], [3.81, 2.26, 29.93], [3.15, 9.5, 29.14], [6.29, 2.17, 29.19], [5.69, 9.52, 28.58]], "largest_force_eV_per_A": 0.06}, "notes_on_the_results": {"warnings": ["Al₂Ge₂O₇'s bare levels, and so the dipole, are those of its partly filled plane, and may be far from a real surface's. So may the line-up, where the crystals hardly bond.", "The joined cell has rearranged, moving an atom of Ge in Al₂Ge₂O₇ by 1.6 Å, and another search could end elsewhere.", "The crystals have begun to react or mix, and the values include that. These atoms have lost at least half of their shortest bonds to their own crystal, and are bonded to the other: 1 Ge of Al₂Ge₂O₇ (from O to Ti) and 3 O of Al₂Ge₂O₇ (from Ge to Si)."]}, "run_times": ["structure search with the learned potential PET-MAD and D3 (196 atoms): 539 s on 16 vCPUs (Intel Xeon).", "r²SCAN+rVV10 potentials and edges of a bulk crystal in our DFT code (22 atoms): 6 s on 16 vCPUs (AMD EPYC).", "HSE06 band edges of a bulk crystal in our DFT code (22 atoms): 12 s on 60 vCPUs (AMD EPYC).", "r²SCAN+rVV10 relaxation of a slab in our DFT code, 5 runs (64 to 196 atoms): 41 to 679 s each on 16 vCPUs (AMD EPYC).", "r²SCAN+rVV10 single point of a slab in our DFT code, 5 runs (64 to 196 atoms): 32 to 719 s each on 16 vCPUs (AMD EPYC, Intel Xeon)."]}